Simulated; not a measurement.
{"formula": "La4Pd9Al24", "space_group": "P-1", "property": "Bader charges", "method": {"name": "r²SCAN, with Bader's analysis of an all-electron density by linearised augmented plane waves (LAPW), on the structure that was relaxed by PAW", "program": "The DFT code, after a first analysis in the DFT code", "known_error": "LAPW is used since a first analysis by PAW showed a very flat density between the atoms. There a small change of the density can create, remove or multiply the electrons outside the atoms, and the DFT code warns that even a small error or strain can change an atom's charge by over 1 e. We give no figure for LAPW's own error, and these values are for one functional, one volume and one k-mesh, and for its default basis. A larger basis can still change or remove a faint maximum."}, "notes": ["Sites are numbered by element in the order of the structure's list, and are given only where an element's atoms differ by 0.05 e or more.", "A Bader charge is not an oxidation state: in a salt it's usually smaller, and in an alloy it also counts how the atoms share the space.", "Our own script averages the atoms' charges, and gives any maximum of the density on a bond between two like atoms of a non-metal or metalloid to those atoms.", "Electrons between the atoms, as in an electride, count as an atom's unless the density has a maximum there."], "values": {"mean_charges_e": {"La": 1.25, "Pd": -3.47, "Al": 1.18}, "charges_of_unlike_sites_e": {"Pd1": -3.38, "Pd2": -3.51, "Pd3": -3.5, "Pd4": -3.42, "Pd5": -3.49, "Al1": 0.97, "Al2": 1.28, "Al3": 1.53, "Al4": 1.53, "Al5": 0.95, "Al6": 1.25, "Al7": 1.06, "Al8": 0.96, "Al9": 0.97, "Al10": 0.97, "Al11": 1.28, "Al12": 1.41}, "mean_basin_volumes_Å3": {"La": 21.6, "Pd": 32.5, "Al": 11.2}, "electrons_outside_the_atoms_per_formula_unit": 2.05}, "structure": {"cell": {"a": 7.605, "b": 7.604, "c": 13.364, "alpha": 84.61, "beta": 79.08, "gamma": 60.19}, "sites": [["La", "2i", 0.0625, 0.3322, 0.8078], ["La", "2i", 0.2681, 0.9985, 0.1921], ["Pd", "1a", 0, 0, 0], ["Pd", "2i", 0.1164, 0.0051, 0.6351], ["Pd", "2i", 0.2064, 0.333, 0.3649], ["Pd", "2i", 0.329, 0.329, 0.0002], ["Pd", "2i", 0.4542, 0.3276, 0.6357], ["Al", "2i", 0.0214, 0.6665, 0.9475], ["Al", "2i", 0.1232, 0.6655, 0.6619], ["Al", "2i", 0.1469, 0.3333, 0.5582], ["Al", "2i", 0.186, 1.0002, 0.4418], ["Al", "2i", 0.1974, 0.8646, 0.8136], ["Al", "2i", 0.2314, 0.6563, 0.3389], ["Al", "2i", 0.3222, 0.6646, 0.0396], ["Al", "2i", 0.3511, 0.996, 0.9473], ["Al", "2i", 0.3978, 0.463, 0.816], ["Al", "2i", 0.4019, 0.3366, 0.1844], ["Al", "2i", 0.4465, 0.9902, 0.6623], ["Al", "2i", 0.4801, 0.6666, 0.5589]], "relaxed_in": "r²SCAN", "starting_structure": "a guess, made by putting other elements into another crystal's structure, and relaxing or resizing it with learned potentials"}, "ground_state": {"method": "r²SCAN", "program": "dft", "energy_above_hull_meV_per_atom": 0, "magnetic_order": "none"}, "notes_on_the_results": {"notes": ["The density has maxima away from the nuclei, whose 2.05 electrons per formula unit belong to no atom.", "Those maxima are faint: on the way to a nearby nucleus the density falls by at most 0.17%. The charges of a formula unit's atoms add up to the electrons outside the atoms, and so depend on them too.", "Without the faint maxima, the charge of one of Al's sites would be about 0.43 e lower, by a rough estimate that shares each maximum equally among its nearest atoms.", "A run by PAW on the same build, with a cutoff of 700 eV, has 1.97 electrons per formula unit outside the atoms, and the same charges within 0.04 e."]}, "run_times": {"this_property": ["r²SCAN single point with Bader charges (37 atoms, 168 k-points): 93 s on 16 vCPUs (AMD EPYC).", "r²SCAN all-electron LAPW single point with Bader charges (37 atoms, 168 k-points): 9.7 min on 16 vCPUs (Intel Xeon).", "r²SCAN single point with Bader charges (37 atoms, 168 k-points, 700 eV cutoff): 3.5 min on 4 vCPUs (Intel Xeon).", "Together these used 3.2 vCPU-hours."]}}